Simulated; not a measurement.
{"title": "Diffusion of In through W₂C, as an interstitial", "series": ["Guests in W₂C, between the sites", "In in conducting carbides, between the sites"], "method": "Plane-wave PAW DFT in our DFT code, in a neutral periodic cell of the ideal crystal, of fixed size, at 0 K, with no zero-point energy or spin–orbit coupling. The learned potential PET-OMat-S 1.0 proposed starting structures, and gives none of the values. r²SCAN relaxed them with quicker settings: a 2×2×2 k-mesh, a smearing of 0.2 eV, coarser grids, larger cores for a host's late metals, and plane waves that fade out around 390 eV. r²SCAN's energies are single points at those structures, on a 6×6×6 mesh (interpolated from a coarser one) with that cutoff at 390 eV and a search for lower electronic and magnetic states, and are extrapolated from a smearing of 0.1 eV to none. PBEsol, RPBE and optB86b-vdW gave single points on the coarse mesh, with spin only where r²SCAN has moments and with those structures stretched to each one's own lattice, and take r²SCAN's correction for the mesh.", "search": "The potential found 38 forms and tried 125 paths between them. r²SCAN then made 29 relaxations, screened the saddles that could matter by single points, and made 20 climbing-image elastic bands, from bent starts. No saddle's vibrations were calculated. The search lets the guest push out a host atom that stays near, but adds no other defect to the ideal crystal. This is diffusion through the perfect lattice, while in a real film grain boundaries are often much faster.", "definitions": "The migration barrier is the highest saddle of the lowest path found on which the guest can travel without end, over the defect's lowest form. The highest saddle over the guest's own element is the solution energy plus the barrier. The guest comes from body-centred tetragonal In. The host's formation energy takes its carbon from diamond. A relaxation volume is by how much the defect would swell the crystal at a fixed shape (which the bulk modulus also assumes), and directions are on the conventional cell's three axes.", "known_errors": "Interstitials' barriers in compounds haven't been checked against measurements. In tests, a final mesh 1.6 times as dense moved 9 barriers by 0.01 eV on average (0.4% of their size, and 0.03 eV at most), and 21 vacancies' formation energies by 0.03 eV on average (1.4% of their size, and 0.13 eV at most). Cells of twice the size moved 14 barriers by 0.09 eV on average (3.0% of their size, and 0.39 eV at most), and 12 vacancies' formation energies by 0.07 eV on average (2.3% of their size, and 0.29 eV at most). VASP in our DFT code's place moved 7 barriers by 0.01 eV on average (0.3% of their size, and 0.02 eV at most), and 4 vacancies' formation energies by 0.01 eV on average (0.3% of their size, and 0.02 eV at most). The search can miss a lower path or form. Of 53 routes that a test searched again, twice as hard and with other potentials, 4 ended with a saddle or a resting form over 0.1 eV lower, and 2 with one that much higher, by up to 23% of the barrier. ", "host": {"name": "W₂C", "structure": "ε-Fe₂N type, a hexagonal metal with half its octahedral holes filled", "space_group": "P-31m (162)", "r²SCAN lattice constants, Å": [5.226, 5.226, 4.745], "r²SCAN bulk modulus, GPa": 352, "supercell": "108 sites, at least 11.48 Å from their images", "formation energy, eV per atom": {"r²SCAN": -0.03, "PBEsol": -0.08, "RPBE": -0.05, "optB86b-vdW": -0.07}, "r²SCAN mean Bader charges, e": {"W": 0.89, "C": -1.78}, "r²SCAN chemical potentials, in eV from the pure elements'": {"W-rich": {"W": 0.0, "C": -0.08}, "C-rich": {"W": -0.04, "C": 0.0}}}, "values": {"migration barrier, eV": {"r²SCAN": 0.94, "PBEsol": 1.08, "RPBE": 0.9, "optB86b-vdW": 1.05}, "solution energy, eV": {"r²SCAN": 7.91, "PBEsol": 7.71, "RPBE": 8.01, "optB86b-vdW": 7.56}, "highest saddle over the guest's own element, eV": {"r²SCAN": 8.85, "PBEsol": 8.79, "RPBE": 8.91, "optB86b-vdW": 8.62}, "directions": "That barrier is for travel within the (0 0 1) plane or any equivalent.", "migration barrier in all three dimensions, eV": {"r²SCAN": 2.36, "PBEsol": 2.69, "RPBE": 2.32, "optB86b-vdW": 2.56}, "agreement": "r²SCAN, PBEsol, RPBE and optB86b-vdW put the migration barrier from 0.90 to 1.08 eV, a spread of 19% of r²SCAN's value."}, "rates": {"about": "Each is log₁₀ of a rate in s⁻¹, as ν exp(−E/kT) with that functional's energy. ν is 0.7 THz, the frequency in a sine-shaped well of the limiting hop's r²SCAN height, length and mass. That leaves out the entropy and the number of equivalent hops, which can add two or more decades, and an error of 0.1 eV is 0.75 decades at 400 °C.", "one interstitial's passages over the highest saddle": {"100 °C": {"r²SCAN": -0.8, "PBEsol": -2.7, "RPBE": -0.3, "optB86b-vdW": -2.4}, "400 °C": {"r²SCAN": 4.8, "PBEsol": 3.8, "RPBE": 5.1, "optB86b-vdW": 4.0}, "800 °C": {"r²SCAN": 7.4, "PBEsol": 6.8, "RPBE": 7.6, "optB86b-vdW": 6.9}}}, "the lowest form, in r²SCAN": {"form": "The guest lies off the sites, 2.11 Å from the nearest.", "guest's nearest atoms' distances, Å": {"C": [2.34, 2.34, 3.0, 3.0, 3.0, 3.0, 3.0, 3.0], "W": [2.56, 2.56, 2.56, 2.56, 2.56, 2.56]}, "guest's Bader charge, e": 0.36, "guest's Bader volume, Å³": 13.4, "guest's moment, μB": 0.0, "relaxation volume, Å³": 18.7, "atoms around the guest (x y z from it, Å)": "C 0.00 0.00 2.34; C 0.00 0.00 -2.34; W -1.06 1.83 -1.45; W 1.06 1.83 1.45; W 2.11 0.00 -1.45; W -1.05 -1.83 -1.45; W -2.11 0.00 1.45; W 1.05 -1.83 1.45; C 0.00 3.00 0.00; C 2.60 1.50 0.00; C -2.60 1.50 0.00; C 2.60 -1.50 0.00; C -2.60 -1.50 0.00; C 0.00 -3.00 0.00"}, "the highest saddle, in r²SCAN": {"on a hop in which": "the guest moves 2.96 Å, an atom of W moves 1.52 Å and an atom of W moves 1.52 Å", "guest's nearest atoms' distances, Å": {"W": [2.48, 2.48, 2.52, 2.53, 2.55, 2.56], "C": [2.49, 2.49, 2.81, 3.15, 3.18]}, "guest's Bader charge, e": -0.01, "guest's Bader volume, Å³": 14.7, "guest's moment, μB": 0.0, "relaxation volume, Å³": 23.3, "atoms around the guest (x y z from it, Å)": "W -1.86 -0.17 -1.63; W -1.04 -1.57 1.61; C 0.24 0.09 -2.47; C 0.23 0.12 2.48; W -0.56 1.94 1.50; W 1.40 -1.50 -1.48; W 1.15 1.82 -1.38; W 2.16 0.05 1.38; C -2.42 -1.43 0.00; C 0.24 3.14 -0.01; C 2.86 -1.40 0.01; W -3.23 0.20 1.12; W -1.42 -2.95 -1.12"}, "path": {"about": "Energies here are r²SCAN's with the quicker settings, over form A, which is the lowest with the final ones. These hops can be repeated without end, and each round advances the guest by 2.61 Å along [0 1 0] on average.", "forms": {"A": {"energy, eV": 0.0, "form": "The guest lies off the sites, 2.11 Å from the nearest."}, "B": {"energy, eV": 0.85, "form": "The guest lies off the sites, 0.99 Å from the nearest. Empty or shared site: W (1.0 Å from the guest). An atom of W (2.5 Å from the guest) lies off the sites, 2.21 Å from an atom of C."}}, "hops": [{"from": "B", "to": "B", "in which": "the guest moves 0.95 Å, an atom of W moves 0.95 Å and an atom of W moves 0.95 Å", "top, eV": 1.01}, {"from": "B", "to": "B", "in which": "the guest moves 2.96 Å, an atom of W moves 1.52 Å and an atom of W moves 1.52 Å", "top, eV": 1.03}]}, "run_times": ["r²SCAN relaxation of the perfect supercell, in our DFT code (108 atoms): 67 s on 16 vCPUs (AMD EPYC).", "r²SCAN single points at the full cutoff, on the fine mesh with a search for lower electronic states, and on the coarse mesh, in our DFT code (108 atoms): 390 s on 32 vCPUs (AMD EPYC).", "single points in PBEsol, RPBE, optB86b-vdW, in our DFT code (108 atoms): 149 s on 8 vCPUs (AMD EPYC).", "relaxations of a reference crystal or molecule in each functional, in our DFT code, 8 runs (1 to 9 atoms): 4 to 70 s each on 8 vCPUs (AMD EPYC).", "a search for forms and paths with the learned potential PET-OMat-S 1.0, which only proposes structures (109 atoms): 1,660 s on 8 vCPUs (Intel Xeon).", "a stretch of the search for the lowest path, which is many r²SCAN relaxations and elastic bands, in our DFT code (109 atoms): 643 s on one H100.", "r²SCAN single points at the full cutoff, on the fine mesh with a search for lower electronic states, and on the coarse mesh, in our DFT code, 5 runs (109 atoms): 28 to 37 s each on one H100.", "single points in PBEsol, RPBE, optB86b-vdW, in our DFT code (109 atoms): 23 s on one H100."]}